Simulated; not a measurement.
{"subject": "Diffusion of F as an interstitial along the (131) twin boundary of TiSi2 (C54)", "series": ["Interstitials diffusing along the (131) twin boundary of TiSi2 (C54), in which the moving element changes", "Diffusion of F as an interstitial along grain boundaries of TiSi2 (C54), in which the boundary changes"], "method": "Plane-wave PAW r²SCAN, at a cutoff of 570 eV, with no spin–orbit coupling, zero-point energy, tunnelling or entropy. The periodic cell has 144 sites and one defect, 8.3 Å from its images. Its size is fixed, as are the atoms at its second boundary, 13.7 Å away. The perfect crystal's cell has 96 sites, and meshes that are about as dense. A learned potential proposed the defect's forms and the hops between them, some of several atoms at once, within about 4.5 Å of the boundary. An optimiser of ours then relaxed on r²SCAN's forces the forms that might be lowest, and the forms and saddles of the lowest routes, aiming at 0.03 eV/Å, on 5 k-points and with a Gaussian smearing of 0.25 eV. Those runs had no spin. Hops in which atoms pass from site to site in a ring round the cell, or that take an antisite about half its width from the rest of the defect, were left out. Each relaxed hop was traced from end to end, in steps that move no atom by more than about 1 Å, so a short one may have no points but its ends and its top. No frequencies were calculated. Each energy is a single point on 27 k-points, with a search for lower electronic states, extrapolated from a smearing of 0.15 eV. There the program solves a few k-points and interpolates to the rest, and the search's trials take a coarser mesh. The other methods are such single points on r²SCAN's deciding structures, on 27 k-points, scaled to their own volume of TiSi2: PBEsol (510 eV, lengths × 0.996) and RPBE (510 eV, lengths × 1.0114). Lengths, charges and moments are r²SCAN's. A route is a chain of hops that carries F on without end, at least partly along the named direction, and its migration barrier is its highest point over that defect's lowest form. Each migration barrier counts from the lowest state in its own cell, so where the boundary binds the mover it can have a higher one than the crystal and still carry more.", "known_errors": "In random cases without a gap, a second search, twice as hard and on another potential, changed the easiest direction's value by 0.03 eV on average (2% of the mean value), and by over 0.1 eV in 4 of 32, and the other direction's by 0.02 eV on average (1% of the mean value), and by over 0.1 eV in 3 of 32. In tests, mostly of metals' grain boundaries, a new search in a cell of about twice the area changed the easiest direction's value by 0.15 eV on average (8% of the mean value), and by over 0.1 eV in 7 of 12, and the other direction's by 0.13 eV on average (6% of the mean value), and by over 0.1 eV in 3 of 11. One ordered boundary or interface at 0 K isn't a real one, which is more disordered and has many routes.", "lab_check": "Too few measurements could be compared to pass or fail our migration barriers in conducting compounds. The mean error of r²SCAN was 1.56 eV for 3 loosely measured activation energies of guests in films of TiN (205% of their size, with all of ours too high). Such measurements disagree widely, and a film may have open gaps between its grains.", "clean_boundary": {"method": "r²SCAN", "crystal": "C54", "disorientation_deg": 66.71, "energy_J_m2": 0.543, "excess_volume_A": -0.03, "work_of_separation_J_m2": 3.09, "roomiest_hole_radius_A": 1.89, "roomiest_hole_radius_in_the_bulk_A": 1.74, "repeat_in_coincidence_cells": 1, "found_by": "A search of 1,175 trials on interatomic potentials, ranked by the learned PET-MAD, varied the grains' slide, the boundary's number of atoms and its repeat, at the crystal's composition. r²SCAN relaxed the lowest candidates, and this is the lowest of those that ended soundly, or the simplest that ties with it."}, "in_the_perfect_crystal": [{"defect": "F as an interstitial", "searched": {"PET-MAD": {"starts": 33, "forms": 4, "paths": 138}, "r²SCAN": {"forms": 4, "paths": 5, "further_tops_looked_at": 2}}, "forms": [{"form": "A", "F": {"neighbours_A": {"Si": [1.73], "Ti": [1.97, 2.13]}, "next_atom_beyond_those_A": 2.63, "Voronoi_volume_A3": 11.0, "Bader_charge_e": -0.95}, "atoms_between_sites": ["F", "Si"], "host_atoms_well_off_their_sites": 1, "over_the_lowest_form_eV": {"r²SCAN": 0.0}}, {"form": "B", "F": {"neighbours_A": {"Si": [1.77, 2.11], "Ti": [2.27, 2.31]}, "next_atom_beyond_those_A": 2.72, "Voronoi_volume_A3": 11.3, "Bader_charge_e": -0.99}, "atoms_between_sites": ["F", "Si"], "host_atoms_well_off_their_sites": 1, "over_the_lowest_form_eV": {"r²SCAN": 0.03}}, {"form": "C", "F": {"neighbours_A": {"Si": [1.73], "Ti": [1.98, 2.05]}, "next_atom_beyond_those_A": 2.48, "Voronoi_volume_A3": 10.6, "Bader_charge_e": -0.96}, "over_the_lowest_form_eV": {"r²SCAN": 0.15}}], "main_hops": [{"hop": 1, "between_forms": ["B", "A"], "atoms_that_move_A": [["F", 1.55]], "F_at_the_top": {"neighbours_A": {"Si": [1.72], "Ti": [2.0]}, "next_atom_beyond_those_A": 2.35, "Voronoi_volume_A3": 11.7, "Bader_charge_e": -0.96}, "top_over_its_two_ends_eV": {"r²SCAN": [0.2, 0.23]}, "top_over_the_lowest_form_eV": {"r²SCAN": 0.23}}, {"hop": 2, "between_forms": ["C", "C"], "atoms_that_move_A": [["F", 0.88]], "F_at_the_top": {"neighbours_A": {"Si": [1.73], "Ti": [1.95]}, "next_atom_beyond_those_A": 2.38, "Voronoi_volume_A3": 10.6, "Bader_charge_e": -0.95}, "top_over_its_two_ends_eV": {"r²SCAN": [0.08, 0.08]}, "top_over_the_lowest_form_eV": {"r²SCAN": 0.23}}, {"hop": 3, "between_forms": ["A", "C"], "atoms_that_move_A": [["F", 1.51]], "F_at_the_top": {"neighbours_A": {"Ti": [1.95, 2.05], "Si": [2.04, 2.13]}, "next_atom_beyond_those_A": 2.66, "Voronoi_volume_A3": 11.2, "Bader_charge_e": -0.91}, "top_over_its_two_ends_eV": {"r²SCAN": [0.35, 0.19]}, "top_over_the_lowest_form_eV": {"r²SCAN": 0.35}}], "lowest_route_in_any_direction": {"hops_in_a_repeat": 10, "repeat_A": 8.34, "highest_hop": 3, "migration_barrier_eV": {"r²SCAN": 0.35, "PBEsol": 0.29, "RPBE": 0.27}}}], "at_the_boundary": [{"defect": "F as an interstitial", "searched": {"PET-MAD": {"starts": 224, "forms": 90, "paths": 1011}, "r²SCAN": {"forms": 10, "paths": 9, "further_tops_looked_at": 15}}, "forms": [{"form": "A", "F": {"height_A": 0.51, "neighbours_A": {"Si": [1.83], "Ti": [2.08, 2.09]}, "next_atom_beyond_those_A": 2.41, "Voronoi_volume_A3": 11.0, "Bader_charge_e": -0.94}, "over_the_lowest_form_eV": {"r²SCAN": 0.0}}, {"form": "B", "F": {"height_A": 0.47, "neighbours_A": {"Ti": [2.0, 2.03, 2.05], "Si": [2.21]}, "next_atom_beyond_those_A": 2.81, "Voronoi_volume_A3": 12.0, "Bader_charge_e": -0.86}, "atoms_between_sites": ["F", "Si", "Si"], "host_atoms_well_off_their_sites": 2, "over_the_lowest_form_eV": {"r²SCAN": 0.38}}, {"form": "C", "F": {"height_A": 0.42, "neighbours_A": {"Si": [1.74, 2.36], "Ti": [2.05, 2.24]}, "next_atom_beyond_those_A": 2.62, "Voronoi_volume_A3": 11.4, "Bader_charge_e": -0.96}, "over_the_lowest_form_eV": {"r²SCAN": 0.52}}, {"form": "D", "F": {"height_A": 1.09, "neighbours_A": {"Si": [1.75], "Ti": [2.01, 2.03]}, "next_atom_beyond_those_A": 2.5, "Voronoi_volume_A3": 10.9, "Bader_charge_e": -0.95}, "atoms_between_sites": ["F", "Si"], "over_the_lowest_form_eV": {"r²SCAN": 0.61}}, {"form": "E", "F": {"height_A": 0.35, "neighbours_A": {"Si": [1.78], "Ti": [2.0, 2.03, 2.18]}, "next_atom_beyond_those_A": 2.91, "Voronoi_volume_A3": 11.1, "Bader_charge_e": -0.94}, "atoms_between_sites": ["F", "Si"], "host_atoms_well_off_their_sites": 1, "over_the_lowest_form_eV": {"r²SCAN": 0.62}}, {"form": "F", "F": {"height_A": 0.41, "neighbours_A": {"Si": [1.65], "Ti": [1.95]}, "next_atom_beyond_those_A": 2.49, "Voronoi_volume_A3": 11.3, "Bader_charge_e": -0.97}, "atoms_between_sites": ["F", "Si"], "host_atoms_well_off_their_sites": 1, "over_the_lowest_form_eV": {"r²SCAN": 0.73}}, {"form": "G", "F": {"height_A": 0.97, "neighbours_A": {"Si": [1.74], "Ti": [2.05, 2.2]}, "next_atom_beyond_those_A": 2.57, "Voronoi_volume_A3": 12.0, "Bader_charge_e": -0.95}, "atoms_between_sites": ["F", "Si"], "host_atoms_well_off_their_sites": 1, "over_the_lowest_form_eV": {"r²SCAN": 0.77}}, {"form": "H", "F": {"height_A": 0.33, "neighbours_A": {"Si": [1.81, 1.9]}, "next_atom_beyond_those_A": 2.25, "Voronoi_volume_A3": 11.5, "Bader_charge_e": -1.0}, "over_the_lowest_form_eV": {"r²SCAN": 0.77}}, {"form": "I", "F": {"height_A": 0.94, "neighbours_A": {"Si": [1.74, 1.95], "Ti": [2.14]}, "next_atom_beyond_those_A": 2.58, "Voronoi_volume_A3": 11.6, "Bader_charge_e": -1.02}, "over_the_lowest_form_eV": {"r²SCAN": 0.78}}], "main_hops": [{"hop": 1, "between_forms": ["H", "C"], "atoms_that_move_A": [["F", 2.38]], "F_at_the_top": {"height_A": 0.06, "neighbours_A": {"Si": [1.87, 1.99, 2.15], "Ti": [2.28]}, "next_atom_beyond_those_A": 2.82, "Voronoi_volume_A3": 11.5, "Bader_charge_e": -1.0}, "top_over_its_two_ends_eV": {"r²SCAN": [0.07, 0.32]}, "top_over_the_lowest_form_eV": {"r²SCAN": 0.84}}, {"hop": 2, "between_forms": ["G", "D"], "atoms_that_move_A": [["F", 1.58], ["Si", 0.88]], "F_at_the_top": {"height_A": 1.04, "neighbours_A": {"Si": [1.91, 2.19], "Ti": [2.0, 2.04]}, "next_atom_beyond_those_A": 2.77, "Voronoi_volume_A3": 11.2, "Bader_charge_e": -0.94}, "top_over_its_two_ends_eV": {"r²SCAN": [0.22, 0.38]}, "top_over_the_lowest_form_eV": {"r²SCAN": 0.98}}, {"hop": 3, "between_forms": ["A", "H"], "atoms_that_move_A": [["F", 1.63]], "F_at_the_top": {"height_A": 0.61, "neighbours_A": {"Si": [1.89, 2.06], "Ti": [2.06]}, "next_atom_beyond_those_A": 2.37, "Voronoi_volume_A3": 11.2, "Bader_charge_e": -0.96}, "top_over_its_two_ends_eV": {"r²SCAN": [1.05, 0.28]}, "top_over_the_lowest_form_eV": {"r²SCAN": 1.05}}, {"hop": 4, "between_forms": ["A", "C"], "atoms_that_move_A": [["F", 2.3]], "F_at_the_top": {"height_A": 0.67, "neighbours_A": {"Si": [1.72], "Ti": [2.04]}, "next_atom_beyond_those_A": 2.36, "Voronoi_volume_A3": 11.8, "Bader_charge_e": -0.97}, "top_over_its_two_ends_eV": {"r²SCAN": [1.07, 0.55]}, "top_over_the_lowest_form_eV": {"r²SCAN": 1.07}}, {"hop": 5, "between_forms": ["F", "I"], "atoms_that_move_A": [["F", 1.45], ["Si", 1.17]], "F_at_the_top": {"height_A": 0.82, "neighbours_A": {"Si": [1.65]}, "next_atom_beyond_those_A": 2.35, "Voronoi_volume_A3": 11.7, "Bader_charge_e": -0.98}, "top_over_its_two_ends_eV": {"r²SCAN": [0.54, 0.49]}, "top_over_the_lowest_form_eV": {"r²SCAN": 1.27}}, {"hop": 6, "between_forms": ["F", "E"], "atoms_that_move_A": [["F", 2.28]], "F_at_the_top": {"height_A": 0.34, "neighbours_A": {"Ti": [1.96], "Si": [1.97, 2.1]}, "next_atom_beyond_those_A": 2.45, "Voronoi_volume_A3": 10.9, "Bader_charge_e": -0.94}, "top_over_its_two_ends_eV": {"r²SCAN": [0.55, 0.65]}, "top_over_the_lowest_form_eV": {"r²SCAN": 1.27}}, {"hop": 7, "between_forms": ["D", "B"], "atoms_that_move_A": [["F", 2.57], ["Si", 1.3], ["Si", 0.91]], "F_at_the_top": {"height_A": 0.61, "neighbours_A": {"Si": [1.75], "Ti": [1.95]}, "next_atom_beyond_those_A": 2.24, "Voronoi_volume_A3": 11.5, "Bader_charge_e": -0.96}, "top_over_its_two_ends_eV": {"r²SCAN": [0.67, 0.9]}, "top_over_the_lowest_form_eV": {"r²SCAN": 1.28}}], "lowest_route_along_[10-1]": {"hops_in_a_repeat": 3, "repeat_A": {"[10-1]": 4.89, "normal to [10-1]": 0.0}, "highest_hop": 4, "migration_barrier_eV": {"r²SCAN": 1.07, "PBEsol": 1.08, "RPBE": 0.93}}, "lowest_route_along_the_normal_to_[10-1]": {"hops_in_a_repeat": 6, "repeat_A": {"[10-1]": 1.38, "normal to [10-1]": 7.48}, "highest_hop": 7, "migration_barrier_eV": {"r²SCAN": 1.28, "PBEsol": 1.29, "RPBE": 1.13}}}], "result": {"in the perfect crystal": {"migration_barrier_eV": {"r²SCAN": 0.35, "PBEsol": 0.29, "RPBE": 0.27}}, "along [10-1]": {"migration_barrier_eV": {"r²SCAN": 1.07, "PBEsol": 1.08, "RPBE": 0.93}}, "along the normal to [10-1]": {"migration_barrier_eV": {"r²SCAN": 1.28, "PBEsol": 1.29, "RPBE": 1.13}}, "segregation_energy_eV_negative_if_bound": {"r²SCAN": -1.01, "PBEsol": -1.04, "RPBE": -0.97}, "easiest_top_over_the_lowest_state_in_the_perfect_crystal_eV": {"r²SCAN": 0.07, "PBEsol": 0.04, "RPBE": -0.03}, "easiest_direction_less_the_perfect_crystal_eV": {"r²SCAN": 0.73, "PBEsol": 0.8, "RPBE": 0.67}, "agreement": "The methods agree on the sign. In r²SCAN, PBEsol and RPBE the migration barrier is higher along the boundary. They span 0.13 eV, or 16% of the largest.", "with_the_segregation_energy_counted": {"about": "That difference plus the segregation energy is the change in the activation energy of the flux that this defect carries, while it's dilute and in equilibrium with the perfect crystal. A strongly bound one soon fills its sites, and then gains less. Another defect may carry more.", "easiest_direction_less_the_perfect_crystal_eV": {"r²SCAN": -0.28, "PBEsol": -0.25, "RPBE": -0.3}, "agreement": "The methods agree on the sign. In r²SCAN, PBEsol and RPBE that flux has a lower activation energy along the boundary. They span 0.05 eV, or 17% of the largest."}, "log10_rates": {"about": "The common logarithm of (kT/h) exp(−E/kT), per second, with that migration barrier as E. The prefactor is assumed, and entropies and correlation are left out, so it may be off by a few powers of ten. It's for a defect that is already there.", "at_100_C": {"easiest direction": {"r²SCAN": -1.6, "PBEsol": -1.7, "RPBE": 0.3, "spread": 2.0}, "perfect crystal": {"r²SCAN": 8.2, "PBEsol": 9.0, "RPBE": 9.2, "spread": 1.0}}, "at_400_C": {"easiest direction": {"r²SCAN": 5.1, "PBEsol": 5.1, "RPBE": 6.2, "spread": 1.1}, "perfect crystal": {"r²SCAN": 10.5, "PBEsol": 11.0, "RPBE": 11.1, "spread": 0.6}}}}, "structures": {"of": "F as an interstitial, at the boundary, relaxed in r²SCAN", "cell_A": [[6.2638, 7.4844, 0.0], [-3.5063, 7.4844, 0.0], [0.0, 0.0, 27.4326]], "boundary_at_z_A": 13.72, "symbols": "Si Ti Si Si Ti Si Si Ti Si Si Si Ti Si Ti Si Si Ti Si Si Ti Si Si Si Ti Ti Si Si Si Ti Si Si Ti Si Si Ti Si Si Ti Si Si Ti Si Ti Si Si Si Si Ti Si Ti Si Si Si Ti Si Ti Si Si Ti Si Ti Si Si Si Ti Si Si Ti Si Si Ti Si Si Ti Si Si Ti Si Ti Si Si Si Si Ti Ti Si Si Si Ti Si Si Ti Si Si Ti Si Si Ti Si Si Ti Si Ti Si Si Si Si Ti Si Ti Si Si Si Ti Si Ti Si Si Ti Si Ti Si Si Si Ti Si Si Ti Si Si Ti Si Si Ti Si Si Ti Si Ti Si Si Si Si Ti F", "lowest_form_A": [[5.22, 5.35, 0.4], [1.4, 2.96, 0.41], [2.6, 0.58, 0.45], [0.2, 0.77, 0.92], [2.74, 5.87, 0.96], [3.83, 3.39, 1.12], [1.33, 4.38, 25.55], [4.99, 6.91, 25.63], [2.51, 1.89, 25.68], [2.54, 6.44, 25.9], [4.92, 1.69, 26.01], [3.79, 4.06, 26.09], [6.6, 12.84, 0.4], [2.78, 10.45, 0.41], [3.98, 8.06, 0.45], [1.58, 8.26, 0.92], [4.12, 13.36, 0.96], [5.21, 10.88, 1.12], [2.71, 11.86, 25.55], [6.37, 14.4, 25.63], [3.89, 9.37, 25.68], [3.92, 13.92, 25.9], [6.3, 9.17, 26.01], [5.17, 11.55, 26.09], [5.13, 6.97, 2.62], [2.58, 1.94, 2.66], [1.45, 4.5, 2.72], [3.88, 4.83, 3.22], [5.03, 2.38, 3.22], [2.68, 7.37, 3.28], [1.42, 5.99, 4.94], [2.59, 3.52, 4.97], [3.77, 1.04, 4.99], [1.32, 1.37, 5.48], [3.86, 6.38, 5.51], [5.03, 3.9, 5.54], [3.75, 2.5, 7.18], [0.05, 0.03, 7.24], [2.59, 5.04, 7.27], [5.03, 5.38, 7.76], [1.31, 2.91, 7.8], [2.49, 0.42, 7.84], [3.77, 4.04, 9.5], [2.6, 6.52, 9.5], [4.86, 1.55, 9.5], [2.47, 1.93, 10.04], [1.34, 4.44, 10.08], [5.05, 6.87, 10.1], [4.95, 3.1, 11.81], [1.31, 0.56, 11.8], [3.77, 5.62, 11.96], [3.73, 1.04, 12.19], [1.36, 5.82, 12.28], [2.5, 3.42, 12.39], [1.2, 2.33, 14.45], [4.89, 4.51, 14.12], [3.64, 6.91, 14.19], [6.06, 6.54, 14.89], [3.57, 1.62, 14.7], [2.5, 4.28, 14.82], [1.14, 0.51, 16.38], [3.72, 5.54, 16.47], [4.82, 2.98, 16.46], [2.4, 2.66, 16.95], [1.25, 5.12, 16.99], [3.59, 0.11, 17.04], [4.86, 1.5, 18.7], [3.68, 3.97, 18.73], [2.5, 6.45, 18.77], [4.95, 6.11, 19.27], [2.41, 1.11, 19.27], [1.24, 3.59, 19.32], [2.51, 4.99, 20.95], [6.22, 7.46, 21.01], [3.68, 2.45, 21.03], [1.24, 2.11, 21.53], [4.95, 4.59, 21.57], [3.78, 7.07, 21.61], [2.51, 3.46, 23.26], [3.66, 0.98, 23.26], [1.35, 5.94, 23.29], [3.81, 5.58, 23.78], [4.94, 3.07, 23.85], [1.23, 0.6, 23.87], [6.51, 14.46, 2.62], [3.96, 9.43, 2.66], [2.83, 11.98, 2.72], [5.26, 12.32, 3.22], [6.41, 9.86, 3.22], [4.06, 14.85, 3.28], [2.8, 13.48, 4.95], [3.97, 11.0, 4.97], [5.15, 8.52, 4.99], [2.7, 8.85, 5.47], [5.24, 13.87, 5.52], [6.42, 11.39, 5.55], [5.14, 9.99, 7.17], [1.43, 7.51, 7.23], [3.97, 12.52, 7.27], [6.41, 12.87, 7.77], [2.68, 10.39, 7.78], [3.87, 7.9, 7.81], [5.15, 11.51, 9.5], [4.0, 13.98, 9.48], [6.31, 9.02, 9.5], [3.73, 9.42, 9.89], [2.7, 11.91, 10.09], [6.42, 14.38, 10.14], [6.36, 10.74, 11.79], [2.67, 8.07, 11.85], [5.14, 13.12, 11.99], [5.08, 8.77, 11.74], [2.73, 13.22, 12.24], [3.87, 10.91, 12.35], [2.48, 9.56, 14.12], [6.26, 12.02, 14.14], [5.05, 14.4, 14.18], [7.46, 14.2, 14.67], [4.93, 9.06, 14.78], [3.84, 11.53, 14.86], [2.52, 8.0, 16.39], [5.07, 13.02, 16.39], [6.16, 10.48, 16.55], [3.75, 10.13, 17.0], [2.64, 12.56, 17.02], [4.97, 7.61, 17.07], [6.23, 8.98, 18.73], [5.05, 11.46, 18.74], [3.88, 13.94, 18.76], [6.33, 13.61, 19.24], [3.79, 8.59, 19.29], [2.61, 11.06, 19.33], [3.88, 12.48, 20.96], [7.6, 14.94, 21.0], [5.05, 9.93, 21.04], [2.62, 9.59, 21.54], [6.33, 12.08, 21.56], [5.16, 14.55, 21.6], [3.88, 10.94, 23.26], [5.04, 8.46, 23.26], [2.73, 13.43, 23.29], [5.19, 13.07, 23.78], [6.32, 10.56, 23.84], [2.61, 8.08, 23.88], [-0.2, 0.81, 13.2]], "top_of_the_easiest_route_A": [[5.22, 5.35, 0.4], [1.4, 2.96, 0.41], [2.6, 0.58, 0.45], [0.2, 0.77, 0.92], [2.74, 5.87, 0.96], [3.83, 3.39, 1.12], [1.33, 4.38, 25.55], [4.99, 6.91, 25.63], [2.51, 1.89, 25.68], [2.54, 6.44, 25.9], [4.92, 1.69, 26.01], [3.79, 4.06, 26.09], [6.6, 12.84, 0.4], [2.78, 10.45, 0.41], [3.98, 8.06, 0.45], [1.58, 8.26, 0.92], [4.12, 13.36, 0.96], [5.21, 10.88, 1.12], [2.71, 11.86, 25.55], [6.37, 14.4, 25.63], [3.89, 9.37, 25.68], [3.92, 13.92, 25.9], [6.3, 9.17, 26.01], [5.17, 11.55, 26.09], [5.14, 6.97, 2.61], [2.58, 1.95, 2.66], [1.45, 4.5, 2.72], [3.89, 4.83, 3.21], [5.04, 2.38, 3.21], [2.69, 7.37, 3.27], [1.43, 6.0, 4.94], [2.6, 3.52, 4.96], [3.78, 1.04, 4.98], [1.33, 1.38, 5.48], [3.87, 6.39, 5.5], [5.05, 3.91, 5.52], [3.77, 2.52, 7.17], [0.07, 0.04, 7.23], [2.61, 5.06, 7.25], [5.05, 5.39, 7.73], [1.34, 2.93, 7.79], [2.51, 0.44, 7.82], [3.79, 4.06, 9.48], [2.61, 6.52, 9.46], [4.88, 1.57, 9.48], [2.5, 1.96, 10.04], [1.36, 4.45, 10.1], [5.06, 6.87, 10.04], [4.96, 3.13, 11.75], [1.38, 0.61, 11.84], [3.78, 5.6, 11.91], [3.81, 1.07, 12.23], [1.39, 5.84, 12.33], [2.53, 3.44, 12.37], [1.03, 2.09, 14.1], [4.85, 4.5, 14.12], [3.52, 6.71, 14.43], [6.07, 6.55, 14.84], [3.49, 1.62, 14.74], [2.4, 4.07, 14.87], [1.1, 0.51, 16.37], [3.68, 5.46, 16.52], [4.81, 2.96, 16.48], [2.37, 2.64, 16.99], [1.21, 5.1, 17.0], [3.55, 0.1, 17.06], [4.84, 1.48, 18.72], [3.66, 3.95, 18.75], [2.48, 6.44, 18.77], [4.93, 6.1, 19.28], [2.39, 1.1, 19.3], [1.22, 3.58, 19.32], [2.5, 4.98, 20.97], [6.21, 7.45, 21.02], [3.66, 2.44, 21.05], [1.23, 2.1, 21.54], [4.94, 4.58, 21.58], [3.76, 7.06, 21.61], [2.5, 3.45, 23.26], [3.66, 0.97, 23.27], [1.35, 5.94, 23.3], [3.8, 5.58, 23.79], [4.94, 3.07, 23.85], [1.22, 0.6, 23.88], [6.51, 14.46, 2.61], [3.96, 9.43, 2.66], [2.83, 11.99, 2.72], [5.27, 12.32, 3.22], [6.42, 9.86, 3.22], [4.07, 14.86, 3.28], [2.81, 13.48, 4.94], [3.98, 11.01, 4.96], [5.16, 8.52, 4.98], [2.71, 8.86, 5.46], [5.25, 13.88, 5.51], [6.43, 11.4, 5.54], [5.16, 10.0, 7.16], [1.44, 7.52, 7.22], [4.0, 12.54, 7.27], [6.43, 12.88, 7.77], [2.7, 10.4, 7.75], [3.89, 7.92, 7.79], [5.18, 11.51, 9.51], [4.03, 13.99, 9.48], [6.39, 9.01, 9.41], [3.71, 9.45, 9.88], [2.72, 11.94, 10.08], [6.44, 14.4, 10.16], [6.38, 10.76, 11.9], [2.7, 8.06, 11.76], [5.16, 13.12, 11.97], [5.21, 8.86, 11.54], [2.74, 13.32, 12.29], [3.86, 10.96, 12.34], [2.39, 9.54, 14.04], [6.22, 12.0, 14.16], [4.97, 14.43, 14.15], [7.34, 14.2, 14.71], [4.9, 9.07, 14.86], [3.8, 11.5, 14.88], [2.49, 7.98, 16.4], [5.04, 13.0, 16.4], [6.2, 10.48, 16.49], [3.74, 10.13, 17.0], [2.61, 12.55, 17.03], [4.95, 7.56, 17.1], [6.21, 8.97, 18.73], [5.04, 11.45, 18.74], [3.86, 13.93, 18.77], [6.31, 13.6, 19.26], [3.78, 8.57, 19.3], [2.6, 11.05, 19.33], [3.87, 12.47, 20.96], [7.58, 14.94, 21.01], [5.04, 9.93, 21.04], [2.61, 9.58, 21.55], [6.32, 12.07, 21.57], [5.14, 14.55, 21.61], [3.88, 10.94, 23.26], [5.04, 8.46, 23.27], [2.73, 13.43, 23.3], [5.18, 13.07, 23.79], [6.32, 10.55, 23.85], [2.6, 8.08, 23.88], [-1.44, 0.64, 13.05]]}, "notes_on_the_results": {"doubts": ["For F as an interstitial, in the perfect crystal: its lowest form also has Si of the clean cell over 0.7 Å from any site, as when the guest pushes an atom aside or takes its place."]}, "run_times": ["search for forms and paths on the learned potential PET-MAD (145 atoms): 7,111 s on 16 vCPUs (AMD EPYC).", "r²SCAN relaxations of forms, paths and saddles in the DFT code, 33 runs (97 to 145 atoms): 222 to 1,423 s each on 8 vCPUs (AMD EPYC, AMD EPYC 9755, Intel Xeon, Intel Xeon 6975P-C).", "search for forms and paths on the learned potential PET-MAD, 12 runs (97 to 145 atoms): 3 to 1,504 s each on 8 vCPUs (AMD EPYC, Intel Xeon).", "r²SCAN single point, with a search for lower electronic states, in the DFT code, 17 runs (144 to 145 atoms): 40 to 48 s each on one H100.", "PBEsol stresses of the perfect crystal, for its lattice, in the DFT code (6 atoms): 76 s on 16 vCPUs (AMD EPYC).", "PBEsol single point, with a search for lower electronic states, in the DFT code, 6 runs (144 to 145 atoms): 21 to 30 s each on one H100.", "RPBE stresses of the perfect crystal, for its lattice, in the DFT code (6 atoms): 59 s on 16 vCPUs (AMD EPYC).", "RPBE single point, with a search for lower electronic states, in the DFT code, 6 runs (144 to 145 atoms): 22 to 36 s each on one H100.", "r²SCAN single point, with a search for lower electronic states, in the DFT code, 7 runs (96 to 97 atoms): 511 to 1,112 s each on 8 vCPUs (AMD EPYC 9755, Intel Xeon).", "PBEsol single point, with a search for lower electronic states, in the DFT code, 4 runs (96 to 97 atoms): 291 to 343 s each on 8 vCPUs (AMD EPYC, Intel Xeon).", "RPBE single point, with a search for lower electronic states, in the DFT code, 4 runs (96 to 97 atoms): 208 to 303 s each on 8 vCPUs (AMD EPYC, Intel Xeon)."]}